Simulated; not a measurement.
{"material": "amorphous Si₈₃La₁₇ oxynitride with 20% N", "family": "silicate, aluminate and oxynitride glasses", "design": {"Al": 0, "Mg": 0, "Sr": 0, "La": 17, "Y": 0, "Sc": 0, "Ta": 0, "Ti": 0, "nitrogen": 20}, "nominal_atomic_percent": {"Si": 30.28, "La": 6.2, "O": 50.81, "N": 12.7}, "method": "One small cell of this glass, which a learned potential quenched from the melt. r²SCAN in the DFT code relaxed the atoms without spin, in a cell whose volume the potential had set, and HSE06 was run on the result. A gap lies between a cell's highest filled and lowest empty levels at Γ, so tail and defect states count. The formation energy is from the elements' crystals and O₂ and N₂ molecules, with no correction. The quench is many orders of magnitude faster than any real melt's, and the glass has no hydrogen or pores, so a deposited film may be denser or lighter. This composition may crystallise, unmix or lose nitrogen when it is really melted.", "check_against_measurements": "None of these values has been checked against measurements.", "atoms_in_the_cell": {"La": 5, "N": 9, "O": 40, "Si": 23}, "shows_crystalline_order": false, "formation_energy_ev_per_atom": -2.656, "r2scan_gap_ev": 3.527, "hse06_gap_ev": 4.905, "relaxation": {"converged": true, "steps": 8, "energy_change_ev": -0.145, "largest_force_left_ev_per_angstrom": 0.033}, "structure_from_the_learned_potential": {"cubic_cell_side_angstrom": 10.279, "positions_angstrom": {"La": [[1.165, 9.492, 5.505], [7.027, 2.775, 3.035], [6.769, 10.141, 0.627], [2.542, 6.528, 7.583], [4.761, 4.074, 0.069]], "N": [[6.144, 5.961, 0.711], [4.637, 8.701, 3.612], [7.554, 5.284, 3.042], [1.057, 3.318, 9.907], [1.536, 0.234, 10.139], [9.472, 8.764, 9.34], [5.937, 6.852, 4.752], [1.575, 2.438, 4.97], [0.912, 1.754, 2.131]], "O": [[4.787, 6.032, 8.796], [3.267, 7.376, 5.598], [8.728, 3.795, 10.223], [0.35, 5.343, 1.323], [7.083, 8.01, 2.53], [0.737, 8.101, 1.162], [3.628, 2.073, 6.932], [5.686, 0.721, 2.643], [7.365, 3.154, 7.99], [0.597, 7.208, 5.95], [3.677, 5.944, 3.423], [7.089, 9.464, 4.843], [7.511, 6.751, 8.795], [0.262, 4.829, 4.671], [7.055, 4.206, 5.456], [8.44, 1.086, 1.985], [8.712, 6.945, 0.967], [10.18, 7.029, 3.369], [5.861, 8.444, 9.788], [5.067, 3.889, 2.414], [8.49, 6.403, 5.347], [1.899, 8.034, 9.121], [9.395, 3.192, 6.346], [10.206, 0.128, 7.201], [6.549, 2.402, 0.114], [7.683, 9.82, 7.434], [3.148, 1.972, 0.521], [2.619, 3.556, 2.777], [9.997, 5.873, 9.202], [4.056, 3.681, 4.914], [7.3, 1.66, 5.743], [2.34, 4.379, 6.837], [3.948, 9.839, 1.2], [10.113, 10.24, 3.822], [8.576, 1.12, 9.265], [4.247, 0.456, 8.976], [3.129, 0.822, 3.481], [9.391, 2.535, 3.864], [2.828, 9.815, 6.938], [5.344, 0.154, 6.591]], "Si": [[10.244, 4.497, 10.206], [8.921, 7.096, 9.465], [6.307, 8.354, 3.957], [10.044, 6.363, 4.879], [6.874, 0.113, 6.161], [7.775, 3.088, 6.422], [2.881, 3.158, 5.982], [5.992, 6.867, 9.55], [0.058, 3.267, 5.013], [9.074, 10.109, 8.254], [4.248, 7.159, 4.383], [7.881, 2.625, 9.468], [9.773, 1.186, 2.879], [4.304, 10.166, 2.792], [0.889, 8.908, 9.985], [3.977, 0.534, 7.338], [2.091, 2.109, 3.313], [7.207, 5.688, 4.642], [10.246, 6.837, 1.785], [7.225, 6.433, 1.877], [1.408, 1.953, 0.475], [3.249, 0.401, 10.259], [3.885, 4.332, 3.423]]}}, "structure_relaxed_by_dft": {"cubic_cell_side_angstrom": 10.279, "positions_angstrom": {"La": [[1.096, 9.455, 5.548], [7.072, 2.797, 2.961], [6.774, 10.103, 0.632], [2.594, 6.578, 7.531], [4.691, 4.09, 0.077]], "N": [[6.126, 5.932, 0.715], [4.649, 8.717, 3.595], [7.555, 5.297, 3.07], [1.102, 3.372, 9.916], [1.514, 0.244, 10.136], [9.457, 8.757, 9.343], [5.935, 6.871, 4.749], [1.598, 2.467, 4.957], [0.928, 1.762, 2.117]], "O": [[4.786, 6.025, 8.792], [3.217, 7.375, 5.504], [8.753, 3.752, 10.256], [0.301, 5.324, 1.392], [7.061, 8.015, 2.521], [0.705, 8.089, 1.167], [3.62, 2.071, 6.939], [5.707, 0.712, 2.616], [7.397, 3.169, 7.993], [0.58, 7.174, 5.998], [3.739, 5.929, 3.368], [7.096, 9.487, 4.83], [7.507, 6.724, 8.804], [0.255, 4.831, 4.661], [7.06, 4.202, 5.459], [8.469, 1.09, 1.957], [8.675, 6.933, 0.982], [10.155, 7.059, 3.408], [5.888, 8.418, 9.817], [5.088, 3.852, 2.415], [8.487, 6.403, 5.389], [1.889, 8.046, 9.124], [9.414, 3.198, 6.344], [10.208, 0.179, 7.263], [6.535, 2.431, 0.107], [7.678, 9.793, 7.43], [3.156, 1.95, 0.496], [2.645, 3.564, 2.743], [9.998, 5.884, 9.26], [4.055, 3.695, 4.909], [7.323, 1.66, 5.766], [2.356, 4.382, 6.864], [3.946, 9.823, 1.18], [10.12, 10.241, 3.821], [8.534, 1.109, 9.276], [4.216, 0.413, 8.956], [3.157, 0.852, 3.45], [9.4, 2.538, 3.858], [2.842, 9.787, 6.885], [5.345, 0.164, 6.578]], "Si": [[10.246, 4.51, 10.246], [8.906, 7.093, 9.483], [6.31, 8.37, 3.955], [10.039, 6.353, 4.907], [6.877, 0.118, 6.163], [7.8, 3.091, 6.425], [2.887, 3.177, 5.994], [5.991, 6.837, 9.555], [0.067, 3.27, 5.005], [9.053, 10.108, 8.261], [4.247, 7.163, 4.339], [7.876, 2.63, 9.474], [9.791, 1.181, 2.877], [4.31, 10.18, 2.767], [0.876, 8.903, 9.99], [3.953, 0.519, 7.319], [2.104, 2.124, 3.297], [7.213, 5.696, 4.673], [10.208, 6.838, 1.821], [7.198, 6.419, 1.885], [1.436, 1.982, 0.464], [3.229, 0.376, 10.244], [3.908, 4.32, 3.412]]}}, "run_times": ["a learned potential's quench at 7 K/ps in LAMMPS, 4 melts to a run, 4 runs (400 to 403 atoms): 3,292 to 4,931 s each on 4 vCPUs (AMD EPYC, Intel Xeon).", "a learned potential's quench of 6 small cells in LAMMPS (82 atoms): 225 s on 4 vCPUs (AMD EPYC).", "r²SCAN relaxation, 6 runs (77 to 82 atoms): 25 to 45 s each on 16 vCPUs (AMD EPYC, Intel Xeon).", "r²SCAN single point, 6 runs (77 to 82 atoms): 5 to 6 s each on 16 vCPUs (AMD EPYC).", "HSE06 single point, 6 runs (77 to 82 atoms): 11 to 46 s each on 16 vCPUs (AMD EPYC, Intel Xeon)."]}